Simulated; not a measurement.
{"material": "P6/mmm CoSn(0001) on R-3 ZnTiO₃(0001)", "family": "metals on semiconductors and insulators", "design": {"substrate": "ZnTiO3", "film": "CoSn", "fit": 1}, "method": "One abrupt interface between two stoichiometric slabs in vacuum, at 0 K, with the film strained to the substrate. Indices are on the axes of each space group's standard setting. Each crystal was relaxed beforehand in r²SCAN+rVV10 in VASP. The learned potential PET-MAD ranked its faces and endings, and with D3 chose the arrangement, and but for magnetic metals and some other magnets set the film's thinning and inner displacements and each slab's far face, which DFT holds as they are. r²SCAN+rVV10 in our DFT code (PAW, 480 eV, dipole correction) relaxed up to 6 Å on each side of the interface, and the same atoms of each slab alone, for up to three pairs of endings. The values are those of the pair with the highest work of separation less the cost of its two cuts, which is the potential's less what the bare slabs gain in DFT. Band edges are those of the unstrained bulk crystals in HSE06, plus any spin–orbit shift from r²SCAN in VASP, lined up by the atoms' potentials in each slab's middle, and followed to the interface along any field there.", "check_against_measurements": {"summary": "The barriers were compared with published measurements on 249 pairs, whatever face was measured and with a pair's two barriers related by its measured gap, and were 0.45 eV off for electrons and 0.53 for holes (root mean square), with the largest misses on wide gaps. Their differences between two substrates under one metal beat predicting none, though for electrons only narrowly without the gaps of over 5 eV, but those between two metals on one substrate didn't: they were 0.44 eV off against 0.38, though 70% of those measured at 0.2 eV or more had the right sign. The works were compared with those of 62 pairs, mostly from liquid drops on ceramics or glass and then raised by 28% (the median by which the solid metals' calculated surface energies exceed their liquids' measured surface tensions), and were 0.76 J/m² too high on average, most of all on nitrides, SiC and diamond, and their differences were worse than predicting none (1.04 against 0.54 J/m²). The dipole is unchecked. Where two metals' barriers were calculated to differ by 0.65 eV or more, the measured difference was typically a third of that, so a ranking of metals is the calculation's, and may not hold in real contacts. The 25 electron barriers that were calculated at 0.6 eV or less, with 1.5 eV or more for holes, were 0.5 eV too low on average. About a fifth of the library was added after this comparison: most of its magnets, ordered alloys and semimetals, every crystal of over 24 atoms, and those with Pr, Nd or a noble gas. Eleven electron barriers with those metals, seven of them Cr's, were then 0.77 eV off, or 0.43 without Cr on BN, which was 2.2 eV too low. Three more were stopped unfinished.", "properties": {"electron barrier": {"bar": "missed, with an error in a change of substrate of 0.63 eV, against a bar of 0.40 and 1.31 for predicting no change", "least_change_taken_as_resolved": "0.65 eV"}, "hole barrier": {"bar": "missed, with an error in a change of substrate of 0.80 eV, against a bar of 0.40 and 1.71 for predicting no change", "least_change_taken_as_resolved": "0.8 eV"}}, "failed": {"a barrier's change between two metals on one substrate": "an error of 0.44 eV, against a bar of 0.40 and 0.38 for predicting no change", "work of separation": "an error in a change of 1.04 J/m², against a bar of 0.45 and 0.54 for predicting no change"}}, "known_limit": "Against measurements of liquid metals on crystals with a gap, this method's works of separation did worse than predicting no change. They are those of ideal, clean faces, and can be many times the measured ones, above all on diamond, SiC and nitrides. Our DFT code often warns that a k-mesh, which is shifted off Γ, lacks the crystal's symmetry. For 107 bulk crystals with that warning, the HSE06 gaps were within 0.1 eV of VASP's. Its effect on the slabs is untested.", "warnings": ["CoSn is taken to have no magnetic order, and so has no spin here, whether or not r²SCAN would give it a moment.", "Nothing tests how far the two crystals would react in time, or whether this interface could be grown. Other faces, endings or oxygen contents can give very different values."], "substrate": {"formula": "ZnTiO3", "space_group": "R-3", "lattice_lengths_A": [5.069, 5.069, 13.822], "face": "(0001)", "cells_in_the_ending": 1, "outer_planes_before_relaxing": "Zn, O₃ at 0.8 Å, Ti at 1.6 Å, Ti at 2.2 Å", "on_the_relaxed_bare_face": "each element's outermost atom lies at a depth of 0.0 Å for Zn, 0.2 Å for O and 1.1 Å for Ti", "hse06_gap_eV": 4.76, "r2scan_rvv10_gap_without_spin_orbit_coupling_eV": 3.45, "spin_orbit_coupling_included": true, "bare_ionisation_energy_eV": 7.42, "bare_electron_affinity_eV": 2.66}, "film": {"formula": "CoSn", "space_group": "P6/mmm", "lattice_lengths_A": [5.231, 5.231, 4.174], "face": "(0001)", "cells_in_the_ending": 1, "outer_planes_before_relaxing": "Co₃Sn, Sn₂ at 2.1 Å", "on_the_relaxed_bare_face": "each element's outermost atom lies at a depth of 0.0 Å for Sn and 0.4 Å for Co", "note": "The lattice lengths are the unstrained crystal's, and the bare levels the strained film's.", "bare_work_function_eV": 4.7}, "fit": "1 cell of CoSn(0001) on 1 of ZnTiO₃(0001), with [2-1-10] along [1-210], in 22.3 Å² and 58 atoms; the film is strained by −3.1% and −3.1% in the plane and +1.8% along its normal", "values": {"electron_barrier_eV": 2.11, "hole_barrier_eV": 2.65, "work_of_separation_J_per_m2": 1.37, "shortest_distance_across_A": 2.4, "interface_dipole_eV": -0.07}, "standard_errors": {}, "definitions": {"electron_barrier_eV": "The substrate's conduction edge less the Fermi level.", "hole_barrier_eV": "The Fermi level less the substrate's valence edge.", "work_of_separation_J_per_m2": "The energy to part the interface into two relaxed slabs, with the film still strained.", "shortest_distance_across_A": "The shortest distance between an atom of the substrate and one of the film.", "interface_dipole_eV": "How far joining raises the film's levels against the substrate's, from where a common vacuum level puts them."}, "search": ["the learned potential PET-MAD, with D3's dispersion, relaxed 32 placings of 3 pairs of endings, and has a work of separation of 1.35 J/m² for this one", "ZnTiO₃ ends, before relaxing and in one cell of its face, in Zn, O₃ at 0.8 Å, Ti at 1.6 Å, Ti at 2.2 Å", "CoSn ends, before relaxing and in one cell of its face, in Co₃Sn, Sn₂ at 2.1 Å"], "other_endings": ["in the same DFT with CoSn ending in Sn, Co₃Sn at 2.1 Å (the cut goes through a plane of Sn₂, and leaves it partly filled, with Sn), which ranks 0.07 J/m² behind: electron barrier 0.96 eV, hole barrier 3.80 eV, dipole +1.01 eV and work of separation 1.34 J/m², with a bare work function of 4.63 eV for CoSn and Sn–O nearest across (its joined cell's furthest atom, of Zn, moved 0.61 Å)", "in the same DFT with CoSn ending in Sn₂, Co₃Sn at 2.1 Å, which ranks 0.79 J/m² behind: electron barrier 2.63 eV, hole barrier 2.13 eV, dipole −0.88 eV and work of separation 0.57 J/m², with a bare work function of 4.41 eV for CoSn and Sn–Zn nearest across (its joined cell's furthest atom, of Zn, moved 0.44 Å)"], "bonding": "shortest distance across 2.40 Å (Sn–O, the film's atom first); contacts within 1.17 times their covalent radii and 0.7 Å of both atoms' shortest: Co–Zn 13.5 per nm² at 2.45–2.68 Å, Sn–Zn 4.5 per nm² at 2.99 Å", "structure": {"cell_A": [[5.069, 0.0, 0.0], [-2.535, 4.39, 0.0], [0.0, 0.0, 43.2]], "symbols": "Zn O O O Ti Ti O O O Zn Zn O O O Ti Ti O O O Zn Zn O O O Ti Ti O O O Zn Zn O O O Ti Ti O O O Zn Sn Sn Co Co Co Sn Sn Sn Co Co Co Sn Sn Sn Co Co Co Sn", "substrate_atoms": 40, "positions_from_the_learned_potential_A": [[2.53, 4.39, 6.78], [3.21, 0.05, 7.01], [3.42, 2.76, 7.01], [0.97, 1.58, 7.01], [-0.0, 2.92, 7.83], [2.53, 1.46, 8.32], [-0.72, 4.33, 9.19], [-0.86, 1.6, 9.19], [1.57, 2.84, 9.19], [2.53, 4.39, 10.05], [-0.0, 2.93, 10.77], [3.23, 3.0, 11.61], [0.85, 1.3, 11.61], [3.52, 0.09, 11.61], [2.53, 1.46, 12.43], [-0.0, 0.0, 12.99], [1.83, 2.85, 13.8], [1.68, 0.16, 13.8], [4.09, 1.38, 13.8], [-0.0, 2.93, 14.63], [2.53, 1.46, 15.39], [0.7, 1.54, 16.22], [0.85, 4.23, 16.22], [-1.55, 3.01, 16.22], [-0.0, 0.0, 17.03], [-0.0, 2.93, 17.59], [-0.7, 1.39, 18.41], [1.68, 3.09, 18.41], [-0.98, 4.3, 18.41], [2.53, 1.46, 19.22], [2.53, 4.39, 20.0], [3.24, 0.06, 20.83], [3.39, 2.76, 20.81], [0.96, 1.56, 20.82], [-0.01, 2.93, 21.69], [2.51, 1.46, 22.14], [-0.75, 4.35, 22.97], [-0.88, 1.64, 23.04], [1.56, 2.82, 22.98], [2.49, 4.35, 23.73], [2.35, 1.24, 36.42], [2.35, 4.16, 36.42], [2.35, 2.7, 34.23], [3.62, 0.5, 34.23], [1.08, 0.5, 34.23], [-0.19, 2.7, 34.29], [2.35, 1.24, 32.12], [2.35, 4.16, 32.12], [2.35, 2.7, 30.01], [3.62, 0.5, 30.01], [1.08, 0.5, 30.01], [-0.19, 2.7, 29.99], [2.35, 1.24, 27.91], [2.35, 4.15, 27.88], [2.28, 2.68, 25.81], [3.56, 0.43, 25.85], [1.12, 0.47, 25.85], [-0.26, 2.6, 25.35]], "relaxed_positions_A": [[2.53, 4.39, 6.78], [3.21, 0.05, 7.01], [3.42, 2.76, 7.01], [0.97, 1.58, 7.01], [-0.0, 2.92, 7.83], [2.53, 1.46, 8.32], [-0.72, 4.33, 9.19], [-0.86, 1.6, 9.19], [1.57, 2.84, 9.19], [2.53, 4.39, 10.05], [-0.0, 2.93, 10.77], [3.23, 3.0, 11.61], [0.85, 1.3, 11.61], [3.52, 0.09, 11.61], [2.53, 1.46, 12.43], [0.0, 0.0, 12.99], [1.83, 2.85, 13.8], [1.68, 0.16, 13.8], [4.09, 1.38, 13.8], [0.0, 2.93, 14.63], [2.53, 1.46, 15.39], [0.7, 1.54, 16.22], [0.85, 4.23, 16.22], [-1.55, 3.01, 16.22], [0.0, 0.0, 17.03], [0.0, 2.93, 17.59], [-0.7, 1.39, 18.41], [1.68, 3.09, 18.41], [-0.98, 4.3, 18.41], [2.54, 1.47, 19.23], [2.54, 4.39, 20.0], [3.25, 0.07, 20.83], [3.4, 2.76, 20.81], [0.96, 1.57, 20.82], [-0.01, 2.94, 21.68], [2.51, 1.46, 22.16], [-0.75, 4.36, 22.96], [-0.88, 1.67, 23.08], [1.57, 2.83, 22.96], [2.48, 4.33, 23.76], [2.32, 1.22, 36.45], [2.32, 4.15, 36.46], [2.32, 2.68, 34.27], [3.59, 0.49, 34.27], [1.05, 0.49, 34.27], [-0.22, 2.68, 34.33], [2.32, 1.22, 32.16], [2.32, 4.15, 32.16], [2.33, 2.69, 30.03], [3.6, 0.49, 30.03], [1.05, 0.49, 30.03], [-0.21, 2.69, 30.01], [2.32, 1.22, 27.93], [2.32, 4.14, 27.9], [2.21, 2.67, 25.84], [3.48, 0.35, 25.87], [1.11, 0.45, 25.86], [-0.35, 2.52, 25.26]], "largest_force_eV_per_A": 0.048}, "run_times": ["structure search with the learned potential PET-MAD and D3 (58 atoms): 143 s on 16 vCPUs (AMD EPYC).", "r²SCAN+rVV10 potentials and edges of a bulk crystal in our DFT code (10 atoms): 10 s on 16 vCPUs (AMD EPYC).", "HSE06 band edges of a bulk crystal in our DFT code (10 atoms): 10 s on 16 vCPUs (AMD EPYC).", "r²SCAN+rVV10 relaxation of a slab in our DFT code, 7 runs (18 to 58 atoms): 34 to 424 s each on 16 vCPUs (AMD EPYC, Intel Xeon).", "r²SCAN+rVV10 single point of a slab in our DFT code, 7 runs (18 to 58 atoms): 30 to 133 s each on 16 vCPUs (AMD EPYC, Intel Xeon)."]}